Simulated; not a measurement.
{"series": "added HX (1.7 per nm²), on amorphous Si₂N₂O with 1.7 NH₂, 3.4 OH and 3.4 NH per nm²", "what_changes": "the halogen X", "about": "These values are gathered from the members' own records, and the series may have further members that aren't given here. A pair of members is compared in the methods that have both. The methods disagree on it if two put it in opposite orders, each by more than any stated margin, and it's otherwise too close to tell if one is within that margin. Signs are counted likewise. A percentage is null where the mean size is within the margin. Agreement between methods doesn't show that they're right.", "quantities": [{"quantity": "the mean energy of HX(g) → HX(surface, split or whole), in eV", "methods_and_checks": ["r²SCAN+rVV10, on the lowest structures that a search on learned potentials and DFT's relaxations found. A mean or a change counts from the starting surface. RPBE, rev-vdW-DF2 and HSE06 are single points on the r²SCAN+rVV10 structures and lattice, and of those only rev-vdW-DF2 has dispersion. The cell keeps the untreated lattice, so a modified layer can be strained. Energies have no zero-point, thermal or spin–orbit terms, and none is a barrier. These values haven't been checked against measurements. "]}, {"quantity": "the rise of the vacuum level over the slab's inside, in eV", "methods_and_checks": ["r²SCAN+rVV10, on the lowest structures that a search on learned potentials and DFT's relaxations found. A mean or a change counts from the starting surface. RPBE, rev-vdW-DF2 and HSE06 are single points on the r²SCAN+rVV10 structures and lattice, and of those only rev-vdW-DF2 has dispersion. The cell keeps the untreated lattice, so a modified layer can be strained. Energies have no zero-point, thermal or spin–orbit terms, and none is a barrier. These values haven't been checked against measurements. A rebuilt layer's shift of levels depends on the structure that its search ended in, which all the methods share. In 76 such layers a second search moved it by a mean 22% (0.24 eV) in r²SCAN+rVV10, and by up to 2 eV, with a change of sign. It moved 78 plain overlayers' shifts by a mean 4%, and seven of those by 0.05 to 0.5 eV."], "members": [{"member": "F", "note": "Its own record lists a doubt.", "RPBE": 0.18, "rev-vdW-DF2": 0.18, "HSE06": 0.2}, {"member": "Cl", "note": "Its own record lists a doubt.", "rev-vdW-DF2": 0.33}]}, {"quantity": "the energy to take off NH₃(g), in eV", "methods_and_checks": ["r²SCAN+rVV10. Each value is one local removal from the lowest structure that a search found, with ligands from within 5 Å. What stays behind was only relaxed, so a value is an upper bound, and can jump by several eV between members with the atom that was within reach and how well its hole heals. All the methods share those structures, so their agreement doesn't make such a jump a trend in etching. None has been checked against a measurement. RPBE, rev-vdW-DF2 and HSE06 are single points on the r²SCAN+rVV10 structures and lattice, and of those only rev-vdW-DF2 has dispersion. The cell keeps the untreated lattice, so a modified layer can be strained. Energies have no zero-point, thermal or spin–orbit terms, and none is a barrier."], "members": [{"member": "F", "note": "Bonds cut: 1 Si–N and 1 N–H. It had 2 of its 3 ligands, and took 1 from other atoms. Its own record lists a doubt.", "RPBE": 1.68, "rev-vdW-DF2": 2.0, "HSE06": 2.09}, {"member": "Cl", "note": "Bonds cut: 1 Si–N. It had 3 of its 3 ligands already. Its own record lists a doubt.", "RPBE": 1.5, "rev-vdW-DF2": 2.15, "HSE06": 2.11}]}, {"quantity": "the energy to take off H₂O(g), in eV", "methods_and_checks": ["r²SCAN+rVV10. Each value is one local removal from the lowest structure that a search found, with ligands from within 5 Å. What stays behind was only relaxed, so a value is an upper bound, and can jump by several eV between members with the atom that was within reach and how well its hole heals. All the methods share those structures, so their agreement doesn't make such a jump a trend in etching. None has been checked against a measurement. RPBE, rev-vdW-DF2 and HSE06 are single points on the r²SCAN+rVV10 structures and lattice, and of those only rev-vdW-DF2 has dispersion. The cell keeps the untreated lattice, so a modified layer can be strained. Energies have no zero-point, thermal or spin–orbit terms, and none is a barrier."], "members": [{"member": "F", "note": "Bonds cut: 1 Si–O and 1 N–H. It had 1 of its 2 ligands, and took 1 from other atoms. Its own record lists a doubt.", "RPBE": 2.68, "rev-vdW-DF2": 3.41, "HSE06": 3.36}, {"member": "Cl", "note": "Bonds cut: 1 Si–O and 1 N–H. It had 1 of its 2 ligands, and took 1 from other atoms. With the rest in its lowest known form it would be 1.22 eV in r²SCAN+rVV10. Its own record lists a doubt.", "RPBE": 2.72, "rev-vdW-DF2": 3.13, "HSE06": 3.14}]}]}